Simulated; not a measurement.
{"series": "Adsorption of the compounds MMe3 on 4H-SiC(0001), with one OH on each top Si atom", "what_changes": "the central atom M", "about": "These values are gathered from the members' own records, and the series may have further members that aren't given here. A pair of members is compared in the methods that have both. The methods disagree on it if two put it in opposite orders, each by more than any stated margin, and it's otherwise too close to tell if one is within that margin. Signs are counted likewise. A percentage is null where the mean size is within the margin. Agreement between methods doesn't show that they're right.", "quantities": [{"quantity": "adsorption energy, in eV", "methods_and_checks": ["Plane-wave PAW DFT, with one adsorbate in a periodic slab's cell. A learned potential proposed the poses, r²SCAN+rVV10 relaxed the best, and the other functionals took its lowest structure, which they relaxed again on metals and left as it was elsewhere, so another form may be lower in them. Each value is for the lowest structure found in which the adsorbate stays whole, counted from the clean slab and the free adsorbate, and is negative for binding. A member that reacted in every start, or in effect in its lowest structure, is missing. Reactions weren't searched for and no barrier was calculated, so a member with no remark on a lower product may be only metastable too. Members can also differ in their cell, as each one's coverage shows, and unlike surfaces in their slab's thickness and in how fully they're ended."], "members": [{"member": "AlMe3", "note": "1.0 per nm²; Al bonded to the surface's O at 2.06 Å; counted from the monomer, though its vapour can be largely dimers; its class is unchecked against measurements", "r²SCAN+rVV10": -0.83, "rev-vdW-DF2": -0.64, "RPBE-D3": -0.57, "HSE06-D3": -0.82, "ωB97M-V": -0.82}, {"member": "GaMe3", "note": "1.0 per nm²; no bond to the surface; its class is unchecked against measurements", "r²SCAN+rVV10": -0.58, "rev-vdW-DF2": -0.45, "RPBE-D3": -0.47, "HSE06-D3": -0.59, "ωB97M-V": -0.61}, {"member": "InMe3", "note": "1.0 per nm²; In partly bonded to the surface's O at 2.61 Å; its class is unchecked against measurements", "r²SCAN+rVV10": -0.69, "rev-vdW-DF2": -0.52, "RPBE-D3": -0.53, "HSE06-D3": -0.7, "ωB97M-V": -0.71}], "agreement": {"margin": 0.05, "all methods": {"on_each_member's_sign": {"agree": 3, "disagree": 0}, "on_each_pair's_order": {"agree": 2, "disagree": 0, "too_close_to_tell": 1}}, "rev-vdW-DF2 against r²SCAN+rVV10": {"on_each_member's_sign": {"agree": 3, "disagree": 0}, "on_each_pair's_order": {"agree": 3, "disagree": 0}, "mean_difference": 0.163, "mean_absolute_difference_as_percent_of_the_mean_size": 23.3, "mean_absolute_difference_in_changes_between_members_as_percent_of_their_mean_size": 24.0}, "RPBE-D3 against r²SCAN+rVV10": {"on_each_member's_sign": {"agree": 3, "disagree": 0}, "on_each_pair's_order": {"agree": 2, "disagree": 0, "too_close_to_tell": 1}, "mean_difference": 0.177, "mean_absolute_difference_as_percent_of_the_mean_size": 25.2, "mean_absolute_difference_in_changes_between_members_as_percent_of_their_mean_size": 60.0}, "HSE06-D3 against r²SCAN+rVV10": {"on_each_member's_sign": {"agree": 3, "disagree": 0}, "on_each_pair's_order": {"agree": 3, "disagree": 0}, "mean_difference": -0.00333, "mean_absolute_difference_as_percent_of_the_mean_size": 1.4, "mean_absolute_difference_in_changes_between_members_as_percent_of_their_mean_size": 8.0}, "ωB97M-V against r²SCAN+rVV10": {"on_each_member's_sign": {"agree": 3, "disagree": 0}, "on_each_pair's_order": {"agree": 3, "disagree": 0}, "mean_difference": -0.0133, "mean_absolute_difference_as_percent_of_the_mean_size": 2.9, "mean_absolute_difference_in_changes_between_members_as_percent_of_their_mean_size": 16.0}}}]}